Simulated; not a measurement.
{"reaction": "SiH2I2 + Zn(C2H5)2 → SiH2ICH2CH3 + Zn(C2H5)I", "what": "Exchange of ligands in the gas: I on Si changes places with C2H5 on the Zn of Zn(C2H5)2.", "about": "One reaction of two uncharged molecules in the gas. The first is a precursor for atomic layer or chemical vapour deposition, a fragment of one or the product of its earlier exchanges, and the other a co-reactant, etchant, by-product or radical that it may meet. Such reactions run where doses overlap, and are only analogues of those on a surface. The reaction was listed by rule, so the same pair may react faster in another way, and its molecules may never have been made. Each is taken as a monomer, though some, such as BH3 and many of Al's, dimerise. Formulas show which atoms are joined, and no multiple bonds.", "method": {"program": "PySCF 2.15.1, in Gaussian basis sets with density fitting. Elements beyond Kr have scalar-relativistic core potentials, and lighter ones no relativity.", "search": "The learned potential OrbMol-v2 searched each molecule's shapes, conformers and spins. It sought the path from random guesses with the bonds half made, and by drawing the free molecules together, and followed each saddle down on both sides. Isomers of one complex are taken to interconvert freely.", "structures": "The lowest few forms of each molecule and the lowest path's saddles were relaxed in ωB97X-D3(BJ), in def2-TZVP with def2-SVP on C and H. So were that path's intermediates, and the reactants' complex and the deepest one where the potential binds them by over 34 kJ/mol, in one whole spin. That functional also gave the harmonic vibrations (by finite differences), the dipoles, the Mayer bond orders and the Hirshfeld charges, whose free atoms are spherical, spin-restricted Hartree–Fock ones.", "energies": "Single points on those structures in def2-TZVPD, with no counterpoise correction. ωB97M-V is the main method, and each molecule has the spin that is lowest in it. Open shells are unrestricted, and so is a singlet saddle, pair's complex or molecule with a partly filled d shell, where ωB97X-D3(BJ) finds that lower. Those states were tested for stability only in that functional, from which the others start. The d⁰ molecules of Cr, Ru and Os were tested too, unless a doubt says otherwise, but are taken as open shells only where all four functionals prefer that by 8 kJ/mol or more, since exact exchange favours it. Other singlet molecules are restricted and untested. r²SCAN has no exact exchange, and usually puts barriers too low. Spin–orbit coupling is left out, but for the levels of free O, OH and halogen atoms, which are from separate first-order PBE0 runs in our DFT code.", "CCSD(T)": "On restricted Hartree–Fock orbitals with a frozen core, in def2-TZVPP, plus MP2's change on going to def2-QZVPP. It isn't extrapolated to a complete basis. Transition metals' outer s and p shells, and the d shells of Ga to Br and In to I, are correlated in these valence bases with no counterpoise correction, which overbinds their saddles and complexes (by up to 26 kJ/mol, or 39%, in a few tests in MP2).", "thermal_terms": "Ideal gases at 1 bar, of rigid rotors with unscaled harmonic vibrations, each in one conformer. The entropy of modes under about 100 cm⁻¹ is damped by Grimme's formula. All the methods share these terms.", "rates": "Transition-state theory from the free reactants over each saddle, with Eckart's tunnelling. That is in series with their meeting, as hard spheres 5 Å across, and with the products' parting, by detailed balance with such a meeting (or for a single product, with its falling apart at kT/h). They're forward rates, in the limit of high pressure, with any complex in a steady state. An error of 10 kJ/mol changes one eightfold at 300 °C. The shared entropies' error can be tenfold too, and isn't in the spread."}, "known_errors": ["Against measurements on small molecules, ωB97M-V missed three of our five marks. Its reaction enthalpies are off by 7 kJ/mol on average (8%) in 27 cases with no transition metal, which passed, and by 20 (24%) in 14 with one, which missed. Its 16 rates of abstraction are off threefold on average, which passed. Its 12 other rates are off twentyfold, and their changes between like cases by 106%, which missed. The worst are its only two of transition metals: Ti(NMe2)4 with NH3 is ten million times too slow, for no known reason, and Fe(CO)4 with H2, which changes spin, 20,000 times too fast. Its 20 activation energies are off by 7 kJ/mol (42%), which missed. In that order CCSD(T), which lacks that Ti case, is off by 6%, 16%, elevenfold, eightfold and 21%. Four more cases have no calculated rate. Nearly all the rates are of silanes and germanes, and none is of Mo, W, Ru, Rh or Ir, nor of an exchange between centres, a silylation, an addition to an oxo or a transfer of O.", "In 47 random cases with a rate, most of them small, a separate search from other random starts gave one over ten times higher in 1 (2%), by 300,000 times, and over ten times lower in 2.", "DFT refines only the potential's lowest saddle for a stage, unless that fails. "], "molecules": {"SiH2I2": {"spin": "singlet", "reacting_bonds": ["Si–I 2.41 Å, order 1.18"], "charges_e": ["Si +0.24"], "dipole_D": 0.84, "symmetry_number": 2}, "Zn(C2H5)2": {"spin": "singlet", "reacting_bonds": ["Zn–C 1.96 Å, order 0.97"], "charges_e": ["Zn +0.48"], "dipole_D": 0.13, "symmetry_number": 2}, "SiH2ICH2CH3": {"spin": "singlet", "reacting_bonds": ["Si–C 1.86 Å, order 1.09"], "charges_e": ["Si +0.30"], "dipole_D": 2.01, "symmetry_number": 1}, "Zn(C2H5)I": {"spin": "singlet", "reacting_bonds": ["Zn–I 2.42 Å, order 1.10"], "charges_e": ["Zn +0.45"], "dipole_D": 2.2, "symmetry_number": 1}}, "reaction_enthalpy_at_298_K_kJ_mol": {"ωB97M-V": -119.9, "PW6B95-D3(BJ)": -118.3, "PBE0-D3(BJ)": -117.9, "r²SCAN-D4": -116.1, "CCSD(T)": -113.2, "range": "6.7 kJ/mol, 6% of their mean size", "signs": "agree"}, "of_which_zero_point_kJ_mol": 3.7, "reaction_entropy_at_298_K_J_mol_K": 0.7, "ωB97M-V_reaction_free_energy_at_1_bar_kJ_mol": {"100 °C": -120.3, "200 °C": -120.6, "300 °C": -120.8, "400 °C": -121.1}, "paths": [{"whole_spin": "singlet", "tries": 176, "path": "The lowest found. A lower one may exist.", "stages": [{"imaginary_mode_cm-1": "208i", "enthalpy_over_the_free_reactants_at_298_K_kJ_mol": {"ωB97M-V": 62.7, "PW6B95-D3(BJ)": 45.9, "PBE0-D3(BJ)": 49.1, "r²SCAN-D4": 51.7, "range": "16.8 kJ/mol, 32% of their mean size", "signs": "agree"}, "of_which_zero_point_kJ_mol": 4.5, "entropy_at_298_K_J_mol_K": -192.6, "parting": ["Si–I 2.50 Å, order 0.95", "Zn–C 2.10 Å, order 0.58"], "forming": ["Si–C 2.39 Å, order 0.44", "Zn–I 2.82 Å, order 0.30"], "other_bonds_between_the_two": ["I–Zn 2.83 Å, order 0.32", "Si–Zn 2.65 Å, order 0.17"], "charge_on_the_first_reactants_atoms_e": -0.02, "structure_Å": "I 0.00 0.00 0.00; Si -0.70 -0.87 -2.26; H -1.66 0.25 -2.42; H -1.56 -2.05 -2.49; I 0.69 -0.10 -4.20; Zn 1.92 -1.00 -1.82; C 3.73 -0.30 -1.62; H 4.38 -0.76 -2.39; H 4.14 -0.63 -0.65; C 3.78 1.23 -1.73; H 3.40 1.58 -2.71; H 3.16 1.71 -0.96; H 4.81 1.63 -1.62; C 0.73 -2.74 -1.85; H -0.09 -2.99 -1.16; H 1.62 -3.04 -1.26; C 0.70 -3.57 -3.13; H -0.18 -3.32 -3.75; H 0.65 -4.65 -2.93; H 1.58 -3.38 -3.76"}]}], "rates": {"°C": [100, 200, 300, 400], "log10_rate_constant_cm3_per_molecule_and_s": {"ωB97M-V": [-25.3, -23.4, -22.0, -21.1], "PW6B95-D3(BJ)": [-23.0, -21.5, -20.5, -19.8], "PBE0-D3(BJ)": [-23.4, -21.9, -20.8, -20.1], "r²SCAN-D4": [-23.8, -22.1, -21.0, -20.3], "range": [2.3, 1.9, 1.5, 1.3]}, "ωB97M-V_log10_chance_per_collision": [-15.7, -13.8, -12.5, -11.6], "ωB97M-V_limited_at_300_°C_by": "a saddle", "ωB97M-V_tunnelling_factor_at_the_highest_saddle": [1.0, 1.0, 1.0, 1.0]}, "run_times": ["search over shapes, conformers and spins, with the learned potential OrbMol-v2, 4 runs (5 to 15 atoms): 13 to 30 s each on 4 vCPUs (AMD EPYC).", "ωB97X-D3(BJ) relaxations and vibrations, and single points in four functionals, in PySCF, 3 runs (5 to 11 atoms): 118 to 333 s each on 4 vCPUs (AMD EPYC).", "ωB97X-D3(BJ) relaxations and vibrations, and single points in four functionals, in PySCF (15 atoms): 303 s on 8 vCPUs (AMD EPYC).", "search for a reaction's path, with the learned potential OrbMol-v2, 2 runs (20 atoms): 488 to 564 s each on 16 vCPUs (AMD EPYC).", "ωB97X-D3(BJ) saddle search and vibrations, and single points in four functionals, in PySCF (20 atoms): 2,195 s on 8 vCPUs (AMD EPYC).", "CCSD(T) in a triple-zeta basis, and MP2 in that and a quadruple-zeta one, in PySCF, 2 runs (5 to 11 atoms): 122 to 483 s each on 8 vCPUs (AMD EPYC).", "CCSD(T) in a triple-zeta basis, and MP2 in that and a quadruple-zeta one, in PySCF, 2 runs (9 to 15 atoms): 576 to 1,568 s each on 16 vCPUs (AMD EPYC)."]}